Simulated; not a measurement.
{"property": "how strain changes a point defect's energies", "host": "crystalline InGaZnO4 with Ga and Zn ordered", "formula": "InGaZnO4", "defect": "W on a site of In paired with an interstitial F", "symbol": "W_In–F_i", "method": "Plane-wave PAW DFT, in a supercell of 168 sites with one k-point away from Γ, Gaussian smearing of 0.01 eV and no symmetry, at 0 K and without vibrations, dispersion or spin–orbit coupling. Each charge starts from its own lowest site, structure and spin, which a search of many sites, rebonded shapes and random moves had found in r²SCAN and HSE06, without strain and with an older build. HSE06 relaxed the atoms to 0.005 eV/Å without strain, and to 0.01 at each strain of the series. DD-r²SCAN and r²SCAN each moved the atoms again, without strain. Each method has its own lattice and elastic constants, and its cutoff's middle is 510 eV in HSE06, 570 eV in DD-r²SCAN and 570 eV in r²SCAN. DD-r²SCAN is a dielectric-dependent global hybrid on r²SCAN, whose 24.7% of exact exchange is the inverse of r²SCAN's optical permittivity. Each relaxed cell was searched for lower electronic states, with an open shell's net spin held. A strained one starts from the unstrained structure and magnetic order, so another form may come lower under strain. Dipoles come from the stress less the perfect supercell's, averaged over the defect's own symmetry. Charged formation energies have Kumagai and Oba's correction, with r²SCAN's static permittivity and its slope in the strain. Their dipoles take the band edge's own slope, in place of the program's estimated offset.", "known_error": "Against measurements, and as a share of their mean size, HSE06 missed the volumes of 12 dopants in Si, Ge, GaAs and diamond by 20% on average, the pressure shifts of 16 levels in Si, Ge, GaAs and InP by 19%, and the traceless dipoles of 6 defects in Si and diamond by 26%, with every clear sign right. Most of those levels' shifts are largely the band's own. No other host was checked, and so no oxide or nitride.", "definitions": "Strain and stress are positive in tension. The conventional cell's a lies along x and its b in the plane of x and y, and tensors are listed as xx, yy, zz, yz, xz and xy. The elastic dipole is minus the formation energy's slope in the strain, with the atoms' chemical potentials fixed. The relaxation volume is that energy's slope in the pressure, where 1 Å³ is 6.24 meV/GPa. It's the crystal's change of volume at a fixed number of sites. An atom's listed neighbours are only its nearest, and may leave out bonds that are over about a tenth longer. A charged defect's values depend on where its electrons go, and have the Fermi level tied to the valence band's top unless they name the conduction band. Where a strain splits either edge, dipoles and slopes take its mean, while the series takes the highest valence state and the lowest conduction one. Under biaxial strain the crystal is a film on the named plane with a free face, and under uniaxial stress a bar along the named direction with free sides, both by linear elasticity. The values hold only for the printed form and its copies under the host's symmetry. Any form on an unlike site or along an unlike bond wasn't strained, though it can lie close in energy and have slopes of the other sign.", "notes": ["All the methods share a supercell and k-point that needn't have the host's symmetry. Where an unpaired electron has nearly equal orbitals to choose from, that can pick one or turn the dipole."], "host_crystal": {"space_group": "P2/m", "a_b_c_Å": {"HSE06": [5.751, 3.292, 8.862], "DD-r²SCAN": [5.718, 3.272, 8.774], "r²SCAN": [5.758, 3.296, 8.828]}, "β_in_HSE06_degrees": 103.1, "volume_per_atom_Å3": {"HSE06": 11.67, "DD-r²SCAN": 11.42, "r²SCAN": 11.65}, "bulk_modulus_GPa": {"HSE06": 171, "DD-r²SCAN": 189, "r²SCAN": 176}, "elastic_constants_in_HSE06_GPa": {"C11": 278, "C12": 146, "C13": 133, "C15": 8, "C22": 283, "C23": 132, "C25": -10, "C33": 206, "C35": 2, "C44": 73, "C46": -11, "C55": 71, "C66": 66}, "band_gap_eV": {"HSE06": 3.03, "DD-r²SCAN": 4.2, "r²SCAN": 1.79}, "gap_under_pressure_meV_per_GPa": {"HSE06": 23.1, "DD-r²SCAN": 23.0, "r²SCAN": 19.7}, "dipole_to_add_per_unit_charge_for_the_conduction_band_in_HSE06_eV": [6.1, 8.3, 1.0, 0.0, 0.0, 0.0]}, "states": [{"charge": 2, "net_spin_μB": 0, "structure_in_HSE06": {"point_group_within_0.1_Å": "1", "in_words": "One W has 6 O at 1.73 to 2.12 Å, and lies on a site of In, which in the perfect crystal has 6 neighbours at a mean 2.19 Å. One O lies between the sites, with 1 W at 1.73 Å. A site of O, which in the perfect crystal has 4 neighbours at a mean 2.12 Å, is empty, with 2 In at 2.17 to 2.28 Å, 1 Zn at 2.17 Å and 1 W at 2.22 Å from its middle. The host's other largest moves are O by 0.33 Å and O by 0.30 Å.", "nearest_atoms_Å": ["W 0.79 1.34 1.00", "O 0.05 0.57 -0.36", "F -0.69 -1.55 -0.52", "O -0.79 1.30 2.02", "O 1.56 -0.18 1.81", "O 1.72 2.81 1.89", "O -0.02 2.99 -0.01", "Zn -0.12 -0.35 -2.25", "O 2.58 1.34 -0.13", "In 0.80 -2.18 0.92", "In -2.12 -0.47 0.79", "O -0.12 -3.86 -0.08", "O -3.14 -2.07 -0.23", "O -1.09 -1.96 1.97", "O 0.94 -2.01 -2.51"]}, "Bader_charges_and_volumes_in_HSE06": "F -0.79 e and 9.9 Å³; W +3.17 e and 8.8 Å³; O -1.04 e and 11.5 Å³; the perfect host's Ga +1.99 e and 8.0 Å³; the perfect host's In +1.98 e and 11.6 Å³; the perfect host's O -1.33 e and 13.1 Å³; the perfect host's Zn +1.35 e and 9.8 Å³", "elastic_dipole_eV": {"HSE06": [5.2, 9.4, 17.7, -1.2, -1.4, 1.2], "DD-r²SCAN": [4.6, 9.8, 17.4, -0.8, -1.4, 0.9], "r²SCAN": [4.8, 9.7, 17.3, -0.9, -1.9, 0.8]}, "relaxation_volume_Å3": {"HSE06": 11.9, "DD-r²SCAN": 10.4, "r²SCAN": 11.0}, "relaxation_volume_with_the_Fermi_level_at_the_conduction_band_Å3": {"HSE06": 19.3, "DD-r²SCAN": 17.7, "r²SCAN": 17.3}, "slopes_of_the_formation_energy": {"meV_per_%_of_biaxial_strain": {"(0 0 1)": {"HSE06": 84, "DD-r²SCAN": 72, "r²SCAN": 70}}, "meV_per_%_of_strain_under_uniaxial_stress": {"[1 0 0]": {"HSE06": 54, "DD-r²SCAN": 57, "r²SCAN": 54}}}}, {"charge": 1, "net_spin_μB": 1, "structure_in_HSE06": {"point_group_within_0.04_Å": "m", "in_words": "One W has 1 O at 1.74 Å and 5 O at 2.02 to 2.08 Å, and lies on a site of In, which in the perfect crystal has 6 neighbours at a mean 2.19 Å. One F lies between the sites, with 2 In at 2.18 Å, 1 O at 2.21 Å, 1 Ga at 2.35 Å and 5 O at 2.45 to 2.61 Å. One O has 1 W at 1.74 Å and 1 Ga at 2.03 Å, and lies 0.97 Å from a site of O, which in the perfect crystal has 4 neighbours at a mean 2.15 Å. The largest moments, in μB, are 0.78 on W.", "nearest_atoms_Å": ["W 1.43 0.00 -0.90", "O 0.39 0.00 0.49", "F -1.82 0.01 0.40", "O 0.45 -1.49 -1.84", "Ga -0.47 0.00 2.33", "O 3.13 0.00 -2.00", "O 0.45 1.50 -1.83", "O 2.39 -1.60 0.03", "O 2.38 1.60 0.04", "In -1.60 1.69 -0.96", "In -1.59 -1.68 -0.97", "O -3.50 -1.75 0.05", "O -3.50 1.77 0.07", "O -2.45 0.01 -2.07", "O -1.40 -1.64 2.38", "O -1.41 1.64 2.39"]}, "Bader_charges_and_volumes_in_HSE06": "W +2.83 e and 10.0 Å³; F -0.79 e and 10.0 Å³; O -1.09 e and 11.7 Å³", "elastic_dipole_eV": {"HSE06": [7.7, 3.8, 11.2, 0.0, 4.7, 0.0], "DD-r²SCAN": [7.7, 4.2, 11.0, 0.0, 4.6, 0.0], "r²SCAN": [7.4, 4.5, 11.0, 0.0, 4.0, 0.0]}, "relaxation_volume_Å3": {"HSE06": 8.0, "DD-r²SCAN": 7.2, "r²SCAN": 7.6}, "relaxation_volume_with_the_Fermi_level_at_the_conduction_band_Å3": {"HSE06": 11.7, "DD-r²SCAN": 10.9, "r²SCAN": 10.7}, "slopes_of_the_formation_energy": {"meV_per_%_of_biaxial_strain": {"(0 0 1)": {"HSE06": 25, "DD-r²SCAN": 13, "r²SCAN": 12}}, "meV_per_%_of_strain_under_uniaxial_stress": {"[1 0 0]": {"HSE06": -9, "DD-r²SCAN": -12, "r²SCAN": -8}}}}], "levels": [{"transition": "(+2/+1)", "above_the_valence_band_eV": {"DD-r²SCAN": 2.73, "r²SCAN": 1.54}, "growth_of_its_distance_from_the_valence_band_meV_per_GPa": {"HSE06": -25, "DD-r²SCAN": -20, "r²SCAN": -21}, "growth_of_its_distance_from_the_conduction_band_meV_per_GPa": {"HSE06": 48, "DD-r²SCAN": 43, "r²SCAN": 41}}], "agreement_of_the_methods": "Each of the defect's volumes and slopes has 3 methods. Of the 10 that aren't close to zero, they agree on every sign, and their range is a median 14% of the largest size. They agree on the order of the charges' volumes.", "series_in_HSE06": {"hydrostatic_pressure": {"volume_change_%": [-1.5, 0.0, 1.5], "pressure_GPa": [2.68, 0.0, -2.45], "band_gap_eV": [3.092, 3.032, 2.974], "charge_+2": {"change_in_formation_energy_meV": [194, 0, -204], "the_same_at_the_conduction_band_meV": [313, 0, -321], "mean_distance_from_F_to_its_2_nearest_In_Å": [2.19, 2.192, 2.194], "mean_distance_from_W_to_its_3_nearest_O_Å": [1.835, 1.831, 1.826]}, "charge_+1": {"change_in_formation_energy_meV": [130, 0, -131], "the_same_at_the_conduction_band_meV": [189, 0, -190], "mean_distance_from_W_to_its_1_nearest_O_Å": [1.735, 1.735, 1.735], "mean_distance_from_F_to_its_2_nearest_In_Å": [2.188, 2.182, 2.177]}, "(+2/+1)_above_the_valence_band_eV": [2.295, 2.432]}, "biaxial_strain_on_(0 0 1)": {"strain_%": [-2.0, -1.0, 0.0, 1.0, 2.0], "stress_GPa": [-5.47, -2.64, 0.0, 2.47, 4.77], "volume_change_per_unit_strain": 0.71, "band_gap_eV": [3.303, 3.166, 3.032, 2.904, 2.783], "rise_of_the_valence_top_beyond_its_mean_slope_meV": [0, 0, 0, -1, -5], "charge_+2": {"change_in_formation_energy_meV": [-197, -91, 0, 92, 180], "the_same_at_the_conduction_band_meV": [344, 176, 0, -165, -319], "mean_distance_from_F_to_its_2_nearest_In_Å": [2.185, 2.194, 2.192, 2.193, 2.195], "mean_distance_from_W_to_its_3_nearest_O_Å": [1.82, 1.827, 1.831, 1.832, 1.831]}, "charge_+1": {"change_in_formation_energy_meV": [-25, -21, 0, 34, 76], "the_same_at_the_conduction_band_meV": [246, 113, 0, -95, -173], "mean_distance_from_W_to_its_1_nearest_O_Å": [1.736, 1.736, 1.735, 1.734, 1.734], "mean_distance_from_F_to_its_2_nearest_In_Å": [2.157, 2.169, 2.182, 2.196, 2.21]}}, "uniaxial_stress_along_[1 0 0]": {"strain_%": [-1.0, 0.0, 1.0], "stress_GPa": [-1.73, 0.0, 1.7], "volume_change_per_unit_strain": 0.24, "band_gap_eV": [3.063, 3.032, 3.002], "charge_+2": {"change_in_formation_energy_meV": [-62, 0, 49], "the_same_at_the_conduction_band_meV": [-1, 0, -12], "mean_distance_from_F_to_its_2_nearest_In_Å": [2.193, 2.192, 2.196], "mean_distance_from_W_to_its_3_nearest_O_Å": [1.83, 1.831, 1.83]}, "charge_+1": {"change_in_formation_energy_meV": [8, 0, -7], "the_same_at_the_conduction_band_meV": [39, 0, -37], "mean_distance_from_W_to_its_1_nearest_O_Å": [1.737, 1.735, 1.734], "mean_distance_from_F_to_its_2_nearest_In_Å": [2.19, 2.182, 2.175]}}}, "run_times": ["HSE06 relaxation and search for lower states of the perfect supercell, in the DFT code (168 atoms): 39 s on one H100.", "HSE06 relaxation and search for lower states, in the DFT code, 2 runs (169 atoms): 36 to 47 s each on one H200.", "HSE06 relaxations and searches for lower states under strain of the perfect supercell, in the DFT code, 3 runs (168 atoms): 62 to 110 s each on one H200.", "HSE06 relaxations and searches for lower states under strain, in the DFT code, 2 runs (169 atoms): 223 to 266 s each on one H200.", "DD-r²SCAN relaxation and search for lower states of the perfect supercell, in the DFT code (168 atoms): 48 s on one H200.", "DD-r²SCAN relaxation and search for lower states, in the DFT code, 2 runs (169 atoms): 59 to 67 s each on one H200.", "r²SCAN relaxation and search for lower states of the perfect supercell, in the DFT code (168 atoms): 88 s on 16 vCPUs (AMD EPYC).", "r²SCAN relaxation and search for lower states, in the DFT code, 2 runs (169 atoms): 237 to 254 s each on 16 vCPUs (AMD EPYC)."]}